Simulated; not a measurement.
{"material": "Cmcm YGe₃(010) on P4/nmm CaHI(001)", "family": "metals on semiconductors and insulators", "design": {"substrate": "CaHI", "film": "YGe3", "fit": 1}, "method": "One abrupt interface between two stoichiometric slabs in vacuum, at 0 K, with the film strained to the substrate. Each crystal was relaxed beforehand in r²SCAN+rVV10 in VASP. The learned potential PET-MAD ranked its faces and endings, and with D3 chose the arrangement, and but for a ferromagnet set the film's thinning and inner displacements and each slab's far face, which DFT holds as they are. r²SCAN+rVV10 in our DFT code (PAW, 480 eV, dipole correction) relaxed up to 6 Å on each side of the interface, and the same atoms of each slab alone, for up to three pairs of endings. The values are those of the pair with the highest work of separation less what its two cuts cost in the potential. Band edges are those of the unstrained bulk crystals in HSE06, plus any spin–orbit shift from r²SCAN in VASP, lined up by the atoms' potentials in each slab's middle, and followed to the interface along any field there.", "check_against_measurements": {"summary": "The barriers were compared with published measurements on 249 pairs, whatever face was measured and with a pair's two barriers related by its measured gap, and were 0.45 eV off for electrons and 0.53 for holes (root mean square), with the largest misses on wide gaps. Their differences between two substrates under one metal beat predicting none, though for electrons only narrowly without the gaps of over 5 eV, but those between two metals on one substrate didn't: they were 0.44 eV off against 0.38, though 70% of those measured at 0.2 eV or more had the right sign. The works were compared with those of 62 pairs, mostly from liquid drops on ceramics or glass and then raised by 28% (the median by which the solid metals' calculated surface energies exceed their liquids' measured surface tensions), and were 0.76 J/m² too high on average, most of all on nitrides, SiC and diamond, and their differences were worse than predicting none (1.04 against 0.54 J/m²). The dipole is unchecked. Where two metals' barriers were calculated to differ by 0.65 eV or more, the measured difference was typically a third of that, so a ranking of metals is the calculation's, and may not hold in real contacts. The 25 electron barriers that were calculated at 0.6 eV or less, with 1.5 eV or more for holes, were 0.5 eV too low on average. About a fifth of the library was added after this comparison: most of its magnets, ordered alloys and semimetals, every crystal of over 24 atoms, and those with Pr, Nd or a noble gas. Eleven electron barriers with those metals, seven of them Cr's, were then 0.77 eV off, or 0.43 without Cr on BN, which was 2.2 eV too low. Three more were stopped unfinished.", "properties": {"electron barrier": {"bar": "missed, with an error in a change of substrate of 0.63 eV, against a bar of 0.40 and 1.31 for predicting no change", "least_change_taken_as_resolved": "0.65 eV"}, "hole barrier": {"bar": "missed, with an error in a change of substrate of 0.80 eV, against a bar of 0.40 and 1.71 for predicting no change", "least_change_taken_as_resolved": "0.8 eV"}}, "failed": {"a barrier's change between two metals on one substrate": "an error of 0.44 eV, against a bar of 0.40 and 0.38 for predicting no change", "work of separation": "an error in a change of 1.04 J/m², against a bar of 0.45 and 0.54 for predicting no change"}}, "known_limit": "Against measurements of liquid metals on crystals with a gap, this method's works of separation did worse than predicting no change. They are those of ideal, clean faces, and can be many times the measured ones, above all on diamond, SiC and nitrides. Where a line on other endings gives only their values, their warnings weren't printed. Such an ending may have a field, charge in its bands, next to no gap or rearranged atoms, as about half of those in a test of junctions did.", "warnings": ["Nothing tests whether the two crystals would react, or whether this interface could be grown. Other faces, endings or oxygen contents can give very different values."], "caution": "Some of these results are doubtful; see the notes after them.", "substrate": {"formula": "CaHI", "space_group": "P4/nmm", "lattice_lengths_A": [4.012, 4.012, 8.758], "face": "(001)", "cells_in_the_ending": 1, "outer_planes_before_relaxing": "I, Ca at 1.6 Å, H₂ at 2.8 Å", "hse06_gap_eV": 3.91, "spin_orbit_coupling_included": true, "bare_ionisation_energy_eV": 6.63, "bare_electron_affinity_eV": 2.71}, "film": {"formula": "YGe3", "space_group": "Cmcm", "lattice_lengths_A": [3.998, 21.045, 3.886], "face": "(010)", "cells_in_the_ending": 1, "outer_planes_before_relaxing": "Y, Ge at 1.0 Å, Ge at 2.6 Å", "bare_work_function_eV": 2.64}, "fit": "1 cell of YGe₃(010) on 1 of CaHI(001), with [100] along [100], in 16.1 Å² and 34 atoms; the film is strained by +3.2% and +0.3% in the plane and −0.9% along its normal", "values": {"electron_barrier_eV": 0.09, "hole_barrier_eV": 3.83, "work_of_separation_J_per_m2": 0.53, "shortest_distance_across_A": 3.22, "interface_dipole_eV": -0.16}, "standard_errors": {"electron_barrier_eV": 0.2, "hole_barrier_eV": 0.2}, "definitions": {"electron_barrier_eV": "The substrate's conduction edge less the Fermi level.", "hole_barrier_eV": "The Fermi level less the substrate's valence edge.", "work_of_separation_J_per_m2": "The energy to part the interface into two relaxed slabs, with the film still strained.", "shortest_distance_across_A": "The shortest distance between an atom of the substrate and one of the film.", "interface_dipole_eV": "How far joining raises the film's levels against the substrate's, from where a common vacuum level puts them.", "standard_errors": "Rough allowances for tied endings, a field in a slab or charge in r²SCAN's bands. They aren't statistical, and leave out the method's own error."}, "search": ["the learned potential PET-MAD, with D3's dispersion, relaxed 30 placings of 3 pairs of endings, and has a work of separation of 0.76 J/m² for this one", "CaHI ends, before relaxing and in one cell of its face, in I, Ca at 1.6 Å, H₂ at 2.8 Å", "YGe₃ ends, before relaxing and in one cell of its face, in Y, Ge at 1.0 Å, Ge at 2.6 Å"], "other_endings": ["in the same DFT with YGe₃ ending in Ge₂, Y at 2.3 Å, which ranks 0.21 J/m² behind: electron barrier 2.30 eV, hole barrier 1.62 eV, dipole +0.00 eV and work of separation 0.31 J/m²", "in the same DFT with YGe₃ ending in Ge₂, Ge₂ at 2.5 Å, which ranks 0.27 J/m² behind: electron barrier 2.01 eV, hole barrier 1.90 eV, dipole +0.09 eV and work of separation 0.26 J/m²"], "bonding": "shortest distance across 3.22 Å (Y–I, the film's atom first); contacts within 1.17 times their covalent radii and 0.7 Å of both atoms' shortest: Y–I 6.2 per nm² at 3.22 Å", "structure": {"cell_A": [[4.012, 0.0, 0.0], [0.0, 4.012, 0.0], [0.0, 0.0, 60.48]], "symbols": "I Ca H H Ca I I Ca H H Ca I I Ca H H Ca I Ge Ge Ge Ge Y Ge Ge Y Ge Ge Ge Ge Y Ge Ge Y", "substrate_atoms": 18, "positions_from_the_learned_potential_A": [[2.01, 4.01, 7.91], [0.0, 2.0, 9.51], [0.0, 4.01, 10.72], [2.0, 2.01, 10.72], [2.01, 0.0, 11.93], [0.0, 2.01, 13.5], [2.01, 0.0, 16.69], [0.0, 2.01, 18.26], [0.0, 0.0, 19.48], [2.01, 2.01, 19.48], [2.01, 0.0, 20.69], [0.0, 2.01, 22.26], [2.01, 0.0, 25.45], [4.01, 2.01, 26.93], [4.01, 0.01, 28.23], [2.01, 2.02, 28.23], [2.01, 0.02, 29.35], [0.01, 2.02, 31.03], [2.05, 2.12, 52.57], [0.05, 0.11, 52.54], [2.07, 2.13, 50.07], [0.04, 0.11, 50.04], [2.06, 0.12, 47.79], [0.05, 2.13, 46.85], [0.05, 0.12, 45.26], [2.06, 2.12, 44.32], [0.05, 2.13, 42.1], [2.06, 0.12, 42.06], [0.05, 2.12, 39.63], [2.05, 0.12, 39.6], [0.05, 0.12, 37.4], [2.05, 2.12, 36.44], [2.05, 0.12, 34.74], [0.05, 2.12, 34.2]], "relaxed_positions_A": [[2.01, 4.01, 7.91], [0.0, 2.0, 9.51], [0.0, 4.01, 10.72], [2.0, 2.01, 10.72], [2.01, 0.0, 11.93], [0.0, 2.01, 13.5], [2.01, 0.0, 16.69], [0.0, 2.01, 18.26], [0.0, 0.0, 19.48], [2.01, 2.01, 19.48], [2.01, 0.0, 20.69], [0.0, 2.01, 22.26], [2.01, 0.0, 25.45], [4.01, 2.01, 26.98], [4.01, 0.01, 28.22], [2.01, 2.01, 28.22], [2.01, 0.01, 29.39], [0.01, 2.02, 31.01], [2.05, 2.11, 52.59], [0.05, 0.1, 52.57], [2.06, 2.12, 50.1], [0.04, 0.1, 50.06], [2.05, 0.11, 47.81], [0.04, 2.12, 46.87], [0.05, 0.11, 45.28], [2.05, 2.11, 44.34], [0.04, 2.12, 42.12], [2.05, 0.11, 42.09], [0.05, 2.11, 39.65], [2.05, 0.11, 39.62], [0.04, 0.11, 37.4], [2.05, 2.11, 36.49], [2.05, 0.1, 34.77], [0.04, 2.11, 34.22]], "largest_force_eV_per_A": 0.012}, "notes_on_the_results": {"warnings": ["The Fermi level has reached r²SCAN's own conduction band, whose carriers hold it back, so the barriers are less sure. The edges are read just behind the relaxed atoms."]}, "run_times": ["structure search with the learned potential PET-MAD and D3 (34 atoms): 95 s on 16 vCPUs (AMD EPYC).", "r²SCAN+rVV10 potentials and edges of a bulk crystal in our DFT code (6 atoms): 4 s on 16 vCPUs (AMD EPYC).", "HSE06 band edges of a bulk crystal in our DFT code (6 atoms): 10 s on 16 vCPUs (AMD EPYC).", "r²SCAN+rVV10 relaxation of a slab in our DFT code, 7 runs (16 to 34 atoms): 18 to 72 s each on 16 vCPUs (AMD EPYC, Intel Xeon).", "r²SCAN+rVV10 single point of a slab in our DFT code, 5 runs (16 to 34 atoms): 13 to 107 s each on 16 vCPUs (AMD EPYC, Intel Xeon).", "r²SCAN+rVV10 single point of a slab in our DFT code, 2 runs (16 atoms): 55 to 67 s each on 16 vCPUs (AMD EPYC, Intel Xeon)."]}